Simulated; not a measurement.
{"series": "Adsorption of the compounds MCl4 on Ge(110), with one H on each top Ge atom", "what_changes": "the central atom M", "about": "These values are gathered from the members' own records, and the series may have further members that aren't given here. A pair of members is compared in the methods that have both. The methods disagree on it if two put it in opposite orders, each by more than any stated margin, and it's otherwise too close to tell if one is within that margin. Signs are counted likewise. A percentage is null where the mean size is within the margin. Agreement between methods doesn't show that they're right.", "quantities": [{"quantity": "adsorption energy, in eV", "methods_and_checks": ["Plane-wave PAW DFT, with one adsorbate in a periodic slab's cell. A learned potential proposed the poses, r²SCAN+rVV10 relaxed the best, and the other functionals took its lowest structure, which they relaxed again on metals and left as it was elsewhere, so another form may be lower in them. Each value is for the lowest structure found in which the adsorbate stays whole, counted from the clean slab and the free adsorbate, and is negative for binding. A member that reacted in every start, or in effect in its lowest structure, is missing. Reactions weren't searched for and no barrier was calculated, so a member with no remark on a lower product may be only metastable too. Members can also differ in their cell, as each one's coverage shows, and unlike surfaces in their slab's thickness and in how fully they're ended."], "members": [{"member": "SiCl4", "note": "0.7 per nm²; no bond to the surface; its class is unchecked against measurements", "r²SCAN+rVV10": -0.3, "rev-vdW-DF2": -0.28, "RPBE-D3": -0.31, "HSE06-D3": -0.43, "ωB97M-V": -0.36}, {"member": "TiCl4", "note": "0.7 per nm²; no bond to the surface; its class is unchecked against measurements", "r²SCAN+rVV10": -0.35, "rev-vdW-DF2": -0.32, "RPBE-D3": -0.4, "HSE06-D3": -0.5, "ωB97M-V": -0.4}, {"member": "ZrCl4", "note": "0.7 per nm²; no bond to the surface; its class is unchecked against measurements", "r²SCAN+rVV10": -0.41, "rev-vdW-DF2": -0.36, "RPBE-D3": -0.44, "HSE06-D3": -0.58, "ωB97M-V": -0.47}, {"member": "HfCl4", "note": "0.7 per nm²; no bond to the surface; its class is unchecked against measurements", "r²SCAN+rVV10": -0.39, "rev-vdW-DF2": -0.35, "RPBE-D3": -0.42, "HSE06-D3": -0.56, "ωB97M-V": -0.46}], "agreement": {"margin": 0.05, "all methods": {"on_each_member's_sign": {"agree": 4, "disagree": 0}, "on_each_pair's_order": {"agree": 2, "disagree": 0, "too_close_to_tell": 4}}, "rev-vdW-DF2 against r²SCAN+rVV10": {"on_each_member's_sign": {"agree": 4, "disagree": 0}, "on_each_pair's_order": {"agree": 2, "disagree": 0, "too_close_to_tell": 4}, "mean_difference": 0.035, "mean_absolute_difference_as_percent_of_the_mean_size": 9.7, "mean_absolute_difference_in_changes_between_members_as_percent_of_their_mean_size": 27.0}, "RPBE-D3 against r²SCAN+rVV10": {"on_each_member's_sign": {"agree": 4, "disagree": 0}, "on_each_pair's_order": {"agree": 2, "disagree": 0, "too_close_to_tell": 4}, "mean_difference": -0.03, "mean_absolute_difference_as_percent_of_the_mean_size": 8.3, "mean_absolute_difference_in_changes_between_members_as_percent_of_their_mean_size": 32.4}, "HSE06-D3 against r²SCAN+rVV10": {"on_each_member's_sign": {"agree": 4, "disagree": 0}, "on_each_pair's_order": {"agree": 3, "disagree": 0, "too_close_to_tell": 3}, "mean_difference": -0.155, "mean_absolute_difference_as_percent_of_the_mean_size": 42.8, "mean_absolute_difference_in_changes_between_members_as_percent_of_their_mean_size": 37.8}, "ωB97M-V against r²SCAN+rVV10": {"on_each_member's_sign": {"agree": 4, "disagree": 0}, "on_each_pair's_order": {"agree": 3, "disagree": 0, "too_close_to_tell": 3}, "mean_difference": -0.06, "mean_absolute_difference_as_percent_of_the_mean_size": 16.6, "mean_absolute_difference_in_changes_between_members_as_percent_of_their_mean_size": 16.2}}}]}